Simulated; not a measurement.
{"series": "Rh in place of Ru at the dislocations of Ru", "what_changes": "the dislocation", "about": "These values are gathered from the members' own records, and the series may have further members that aren't given here. A pair of members is compared in the methods that have both. The methods disagree on it if two put it in opposite orders, each by more than any stated margin, and it's otherwise too close to tell if one is within that margin. Signs are counted likewise. A percentage is null where the mean size is within the margin. Agreement between methods doesn't show that they're right.", "quantities": [{"quantity": "the binding energy at the best place found, in eV (positive for attraction)", "methods_and_checks": ["Plane-wave PAW DFT, on periodic arrays of dislocations 1 to 4 nm apart. PBEsol relaxed the structures, or RPBE those of Fe, Co and Ni, and the other methods are single points. This kind of calculation narrowly missed its check against measurements. r²SCAN gave 9 of 13 bindings within a factor of 1.5 (median error 18%), while H in Al, N in Fe, O in Ta and Ag in Al were 36 to 70% too weak. Differences between like cases had 13 of 16 signs right, but a median error of 53%, where 50% was allowed. That covers only the hosts Al, Fe, Ni, Cu, Ag, Ta and W."], "members": [{"member": "basal ⟨a⟩ edge dislocation"}, {"member": "prismatic ⟨a⟩ edge dislocation", "RPBE": 0.3}]}]}